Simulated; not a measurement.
{"formula": "Ca2Tc3O8", "space_group": "C2/m", "property": "orbital make-up of the electronic states", "method": {"name": "r²SCAN, with Löwdin's projections of the states", "program": "our DFT code", "known_error": "In our tests on 61 crystals, our DFT code and VASP agreed within 0.05 eV on a centre and 1 point on a share nine times in ten, but another choice of orbitals often changes a share by 10 to 60% of itself, and typically moves a centre by 0.1 eV, or by 0.3 for an early metal's d and 0.7 for a metal's p."}, "notes": ["Our DFT code projects the states on free atoms' orbitals, made orthogonal by Löwdin's method, and our own script averages over energy, so counts and shares are approximate.", "A shell's centre is the mean energy of the middle 80% of its filled states, over all its element's atoms, and its marks are the means around their 10% and 90% points. Its count includes its share of the bonds, so a formally empty shell has one too.", "What a shell has below the lowest energy that is counted, as in the 2s bands of N, O and F, is left out, so its count can be short.", "Energies are from the valence-band top, and states are counted down to −12 eV. A shell may have gaps between its marks, so its centre is a mean and needn't be a level. Weight in a distant band can pull a mark far out, and the centre too.", "The shares of the highest filled and the lowest empty state are means over any states that are degenerate with them. Those within 0.3 eV can differ, since a flatter band nearby can outweigh that state.", "The rest of the states lies in shells that aren't named, such as most elements' outer s, or in no orbital, as between the atoms. Most metals' empty p shells aren't projected on, so their neighbours' counts and shares take in part of that weight.", "The empty d shell of Ca is projected on for the shares, and not for the counts.", "The d shell of Ca is wide enough to take in part of the neighbours' states, so its weight in the filled states can be too high.", "The remaining notes are on the crystal's structure and ground state.", "r²SCAN can choose the wrong magnetic order, or give one to a crystal that really has none."], "caution": "The crystal's structure or ground state is in some doubt; see the notes after the results.", "structure": {"cell": {"a": 11.542, "b": 5.802, "c": 5.261, "beta": 111.24}, "sites": [["Ca", "4i", 0.2658, 0, 0.8247], ["Tc", "2a", 0, 0, 0], ["Tc", "4h", 0, 0.285, 0.5], ["O", "4i", 0.0935, 0, 0.4107], ["O", "4i", 0.3788, 0, 0.5481], ["O", "8j", 0.1048, 0.2332, 0.8948]], "relaxed_in": "r²SCAN", "starting_structure": "a guess, made by putting other elements into another crystal's structure, and relaxing or resizing it with learned potentials"}, "values": {"filled_shells": {"Tc 4d": {"electrons_per_atom": 4.8, "centre_eV": -3.56, "lower_mark_eV": -6.5, "upper_mark_eV": -0.2}, "O 2p": {"electrons_per_atom": 5.0, "centre_eV": -4.04, "lower_mark_eV": -6.2, "upper_mark_eV": -1.8}}, "shares_within_0.3_eV_of_the_valence_band_top_percent": {"Tc 4d": 58, "O 2p": 38, "Ca 3d": 1, "the rest": 2}, "shares_within_0.3_eV_of_the_conduction_band_bottom_percent": {"Tc 4d": 80, "O 2p": 16, "Ca 3d": 2, "the rest": 2}, "shares_of_the_highest_filled_state_percent": {"Tc 4d": 58, "O 2p": 39, "Ca 3d": 1, "the rest": 2}, "shares_of_the_lowest_empty_state_percent": {"Tc 4d": 84, "O 2p": 12, "Ca 3d": 1, "the rest": 3}}, "ground_state": {"method": "r²SCAN", "program": "our DFT code", "energy_above_hull_meV_per_atom": 29, "magnetic_order": "antiferromagnetic"}, "notes_on_the_results": {"notes": ["The remaining notes are on the crystal's structure and ground state.", "Without a U, the gap in r²SCAN of a compound with moments on an open d shell can be several times too narrow."]}, "run_times": {"this_property": ["Our DFT code, r²SCAN single point with density of states, 2 runs (26 atoms, 60 k-points, 648-point k-mesh for the density of states, spin-polarised): 5.0 to 8.1 min each on 16 vCPUs (Intel Xeon).", "Of these, the runs added for the analysis of the shells (methods run: r²SCAN) used 2.2 vCPU-hours.", "Of these, the runs added for the analysis of the band edges (methods run: r²SCAN) used 81 vCPU-minutes.", "A calculation may also rest on runs that weren't added for it."]}}